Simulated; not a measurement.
{"title": "Ordered monolayers of R–NH₂ (R = butyl) on bare TiC(100)", "method": "Plane-wave PAW DFT in VASP 6.6.1, at 0 K with no vibrations. rev-vdW-DF2 relaxed the structures, and r²SCAN+rVV10, optB88-vdW and BEEF-vdW are single points on those. The three vdW-DFs use VASP's recommended PAW datasets at 500 eV, and r²SCAN+rVV10 harder ones at 600 eV. The single points have real-space projectors, a dipole correction and on a metal a finer mesh of k-points than the relaxations. Smearing is Gaussian, of 0.15 eV on a metal and otherwise 0.03, and energies are extrapolated to none. At each density, rigid molecules with extended chains were packed from random starts, the learned potential PET-MAD-S with D3 relaxed and varied the best of those, and DFT relaxed the lowest few. The free molecule is the lowest of up to four conformers, with its chain extended.", "known_errors": "This kind of calculation missed our marks against measured monolayers, each of which was compared at its measured density, or else at the one with the lowest energy per molecule. For 33 layers the change of work function was off by 0.5 to 0.6 eV (69 to 87%, by the functional), mostly too negative, which is about as poor as guessing one value. Only 8 of those were measured from a clean face, and there rev-vdW-DF2 was off by 0.4 eV (56%). The tilts of 22 were off by 23° (109%), mostly too large. The thicknesses of 13 were off by 18%, and the densities of 18 by 19%, both mostly too small. The energies are unchecked. A second, harder search of 55 random layers found a packing over 0.1 eV lower for 3 of them, by up to 0.3 eV (16%). It moved their changes of work function, which depend strongly on the packing, by about 0.14 eV (12%) on average, and by up to 1.6 eV. Finer k-points moved 16 layers' energies by at most 0.02 eV (0.3% on average). The layer is a perfect crystal with at most three molecules in its cell, on a flat face. So small a cell can space the heads unevenly, which overstates a layer's crowding. A real layer has disordered chains, domains and pinholes, and may rebuild the face, as thiolates do on Cu, Ag and Au by binding adatoms. The search started from the stated form of the head, with acidic protons free to move, so another form may be lower. No barrier to forming the layer, or to its falling apart, was calculated. The energies leave out the entropy that a gas loses on binding, and any solvent, so they don't by themselves say which density forms. ", "face": {"name": "bare TiC(100)", "made": "The slab was cut from the bulk crystal, with 4 atomic layers. The lowest 2 are held at the bulk's places. It keeps the lattice constants of r²SCAN+rVV10, and was relaxed again in each layer's own cell.", "known_error": "This slab is thin: with four more planes, two layers' changes of work function moved by 0.10 and 0.06 eV (5 and 19%), and the energy moved by at most 0.05 eV (4%)."}, "molecule": {"formula": "C₄H₁₁N", "smiles": "NCCCC", "R": "butyl"}, "equation": "R–NH₂ → RNH₂*", "notation": "* marks what is on the face, and a negative energy is downhill from the clean face and the gas. A tilt is from the face's normal, and the thickness runs from the clean face's highest atom to each molecule's highest, both other than H, and is averaged over the cell's molecules. The change of work function is that of the vacuum level over the face, against that under the slab.", "layers": [{"molecules_per_nm²": 5.36, "area_per_molecule_Å²": 18.7, "molecules_in_the_cell": 1, "k_points": "10×10", "energy_of_the_equation_per_molecule_eV": {"rev-vdW-DF2": -1.05, "r²SCAN+rVV10": -1.12, "optB88-vdW": -1.22, "BEEF-vdW": -0.71}, "energy_per_area_in_rev-vdW-DF2_eV_per_nm²": -5.6, "change_of_work_function_eV": {"rev-vdW-DF2": -2.59, "r²SCAN+rVV10": -2.64, "optB88-vdW": -2.56, "BEEF-vdW": -2.54}, "work_function_of_the_clean_slab_eV": {"rev-vdW-DF2": 4.69, "r²SCAN+rVV10": 4.54, "optB88-vdW": 4.69, "BEEF-vdW": 4.64}, "tilt_of_each_tail_degrees": [23], "thickness_Å": 6.9, "gauche_bonds_within_the_cell's_tails": 0, "each_molecule's_bonds_to_the_face_Å": ["N–Ti 2.36"], "packings_relaxed_with_the_potential": 55, "DFT's_other_packings_above_it_eV_per_molecule": [0.04, 0.07]}, {"molecules_per_nm²": 4.29, "area_per_molecule_Å²": 23.3, "molecules_in_the_cell": 2, "k_points": "4×10", "energy_of_the_equation_per_molecule_eV": {"rev-vdW-DF2": -1.09, "r²SCAN+rVV10": -1.17, "optB88-vdW": -1.26, "BEEF-vdW": -0.72}, "energy_per_area_in_rev-vdW-DF2_eV_per_nm²": -4.7, "change_of_work_function_eV": {"rev-vdW-DF2": -2.24, "r²SCAN+rVV10": -2.27, "optB88-vdW": -2.21, "BEEF-vdW": -2.2}, "work_function_of_the_clean_slab_eV": {"rev-vdW-DF2": 4.69, "r²SCAN+rVV10": 4.55, "optB88-vdW": 4.7, "BEEF-vdW": 4.65}, "tilt_of_each_tail_degrees": [61, 34], "thickness_Å": 5.7, "gauche_bonds_within_the_cell's_tails": 0, "each_molecule's_bonds_to_the_face_Å": ["N–Ti 2.35", "N–Ti 2.34"], "packings_relaxed_with_the_potential": 80, "DFT's_other_packings_above_it_eV_per_molecule": [0.01, 0.02]}, {"molecules_per_nm²": 3.57, "area_per_molecule_Å²": 28.0, "molecules_in_the_cell": 1, "k_points": "6×10", "energy_of_the_equation_per_molecule_eV": {"rev-vdW-DF2": -1.15, "r²SCAN+rVV10": -1.24, "optB88-vdW": -1.31, "BEEF-vdW": -0.75}, "energy_per_area_in_rev-vdW-DF2_eV_per_nm²": -4.1, "change_of_work_function_eV": {"rev-vdW-DF2": -1.97, "r²SCAN+rVV10": -2.01, "optB88-vdW": -1.97, "BEEF-vdW": -1.94}, "work_function_of_the_clean_slab_eV": {"rev-vdW-DF2": 4.68, "r²SCAN+rVV10": 4.57, "optB88-vdW": 4.7, "BEEF-vdW": 4.65}, "tilt_of_each_tail_degrees": [63], "thickness_Å": 4.8, "gauche_bonds_within_the_cell's_tails": 0, "each_molecule's_bonds_to_the_face_Å": ["N–Ti 2.34"], "packings_relaxed_with_the_potential": 62, "DFT's_other_packings_above_it_eV_per_molecule": [0.01, 0.03]}], "between_the_densities": {"molecules_per_nm²_with_the_lowest_energy_per_molecule": {"rev-vdW-DF2": 3.57, "r²SCAN+rVV10": 3.57, "optB88-vdW": 3.57, "BEEF-vdW": 3.57}, "one_density_is_within_0.05_eV_of_the_lowest_in_every_method": true, "energy_of_each_added_molecule_eV": {"from 3.57 to 4.29 per nm²": {"rev-vdW-DF2": -0.8, "r²SCAN+rVV10": -0.9, "optB88-vdW": -1.0, "BEEF-vdW": -0.6}, "from 4.29 to 5.36 per nm²": {"rev-vdW-DF2": -0.9, "r²SCAN+rVV10": -0.9, "optB88-vdW": -1.1, "BEEF-vdW": -0.6}}, "note": "An added molecule's energy is a small difference between two layers, which magnifies their errors several times."}, "structure_of_one_layer": {"molecules_per_nm²": 4.29, "cell_Å": [[-0.0, 11.016, 0.0], [-4.237, -0.847, 0.0], [0.0, 0.0, 36.0]], "atoms_Å": ["Ti -0.42 2.12 1.00 held", "C -2.54 1.69 1.00 held", "Ti -2.54 1.69 3.16 held", "C -0.42 2.12 3.16 held", "Ti -0.43 2.12 5.31", "C -2.54 1.70 5.31", "Ti -2.56 1.69 7.47", "C -2.97 3.83 7.52", "Ti -2.97 3.81 1.00 held", "C -0.85 4.24 1.00 held", "Ti -0.85 4.24 3.16 held", "C -2.97 3.81 3.16 held", "Ti -2.96 3.80 5.30", "C -0.85 4.23 5.31", "Ti -0.85 4.25 7.38", "C -1.27 6.34 7.51", "Ti -3.81 8.05 1.00 held", "C -1.69 8.47 1.00 held", "Ti -1.69 8.47 3.16 held", "C -3.81 8.05 3.16 held", "Ti -3.81 8.05 5.31", "C -1.69 8.47 5.31", "Ti -1.70 8.46 7.47", "C -2.12 -0.42 7.52", "Ti -2.12 -0.42 1.00 held", "C 0.00 0.00 1.00 held", "Ti 0.00 0.00 3.16 held", "C -2.12 -0.42 3.16 held", "Ti -2.12 -0.42 5.30", "C 0.00 -0.00 5.32", "Ti 0.00 0.00 7.37", "C -0.42 2.12 7.52", "Ti -1.27 6.36 1.00 held", "C -3.39 5.93 1.00 held", "Ti -3.39 5.93 3.16 held", "C -1.27 6.36 3.16 held", "Ti -1.27 6.37 5.30", "C -3.39 5.93 5.31", "Ti -3.39 5.92 7.38", "C -3.81 8.05 7.51", "N -1.63 8.62 9.82", "C -0.66 7.88 10.64", "C -1.25 6.58 11.17", "C -0.20 5.72 11.87", "C -0.78 4.46 12.50", "H -2.59 8.51 10.17", "H -1.44 9.62 9.78", "H -0.31 8.49 11.50", "H 0.21 7.67 10.00", "H -2.08 6.80 11.86", "H -1.67 6.02 10.31", "H 0.30 6.32 12.66", "H 0.59 5.45 11.14", "H -1.53 4.70 13.27", "H -1.28 3.83 11.74", "H 0.00 3.85 12.98", "N -2.40 1.83 9.80", "C -3.04 0.89 10.75", "C -2.17 0.52 11.95", "C -2.84 -0.51 12.87", "C -1.94 -1.00 14.00", "H -1.38 1.77 9.81", "H -2.66 2.80 9.97", "H -3.30 -0.03 10.18", "H -3.98 1.34 11.09", "H -1.21 0.10 11.57", "H -1.91 1.43 12.52", "H -3.17 -1.37 12.26", "H -3.76 -0.06 13.29", "H -1.04 -1.50 13.61", "H -1.60 -0.16 14.63", "H -2.47 -1.72 14.65"]}, "run_times": ["rev-vdW-DF2 relaxation of a molecule in VASP, with the learned potential PET-MAD-S choosing the steps, 2 runs (16 atoms): 189 to 276 s each on 32 vCPUs (AMD EPYC).", "single points of a molecule in VASP, in rev-vdW-DF2, optB88-vdW, BEEF-vdW (16 atoms): 224 s on 32 vCPUs (AMD EPYC).", "single points of a molecule in VASP, in r²SCAN+rVV10 (16 atoms): 197 s on 32 vCPUs (Intel Xeon).", "search over packings with the learned potential PET-MAD-S and D3, 2 runs (32 to 40 atoms): 119 to 158 s each on 16 vCPUs (Intel Xeon).", "rev-vdW-DF2 relaxation in VASP, with the learned potential PET-MAD-S choosing the steps, 13 runs (16 to 40 atoms): 373 to 1,648 s each on 16 vCPUs (AMD EPYC, Intel Xeon).", "single points in VASP, in rev-vdW-DF2, optB88-vdW, BEEF-vdW, 6 runs (16 to 40 atoms): 540 to 2,737 s each on 16 vCPUs (AMD EPYC, Intel Xeon).", "single points in VASP, in r²SCAN+rVV10, 6 runs (16 to 72 atoms): 1,293 to 5,179 s each on 32 vCPUs (AMD EPYC, Intel Xeon).", "single points in VASP, in rev-vdW-DF2, with spin, 2 runs (32 to 40 atoms): 254 to 531 s each on 16 vCPUs (Intel Xeon).", "search over packings with the learned potential PET-MAD-S and D3 (72 atoms): 310 s on 32 vCPUs (AMD EPYC).", "rev-vdW-DF2 relaxation in VASP, with the learned potential PET-MAD-S choosing the steps, 3 runs (72 atoms): 789 to 1,777 s each on 32 vCPUs (AMD EPYC).", "single points in VASP, in rev-vdW-DF2, optB88-vdW, BEEF-vdW, 2 runs (72 atoms): 1,588 to 1,793 s each on 32 vCPUs (AMD EPYC, Intel Xeon).", "single points in VASP, in rev-vdW-DF2, with spin (72 atoms): 377 s on 32 vCPUs (AMD EPYC)."]}